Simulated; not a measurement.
{"material": "amorphous Si₇₁Ta₂₉ oxide", "family": "silicate, aluminate and oxynitride glasses", "design": {"Al": 0, "Mg": 0, "Sr": 0, "La": 0, "Y": 0, "Sc": 0, "Ta": 29, "Ti": 0, "nitrogen": 0}, "nominal_atomic_percent": {"Si": 22.58, "Ta": 9.22, "O": 68.2}, "method": "One small cell of this glass, which a learned potential quenched from the melt. r²SCAN in the DFT code relaxed the atoms without spin, in a cell whose volume the potential had set, and HSE06 was run on the result. A gap lies between a cell's highest filled and lowest empty levels at Γ, so tail and defect states count. The formation energy is from the elements' crystals and O₂ and N₂ molecules, with no correction. The quench is many orders of magnitude faster than any real melt's, and the glass has no hydrogen or pores, so a deposited film may be denser or lighter. This composition may crystallise or unmix when it is really melted.", "check_against_measurements": "None of these values has been checked against measurements.", "atoms_in_the_cell": {"O": 56, "Si": 18, "Ta": 8}, "shows_crystalline_order": false, "formation_energy_ev_per_atom": -2.923, "r2scan_gap_ev": 4.146, "hse06_gap_ev": 5.262, "relaxation": {"converged": true, "steps": 8, "energy_change_ev": -0.241, "largest_force_left_ev_per_angstrom": 0.043}, "structure_from_the_learned_potential": {"cubic_cell_side_angstrom": 10.919, "positions_angstrom": {"O": [[7.547, 0.142, 0.271], [2.44, 0.855, 8.295], [6.644, 2.501, 0.093], [6.193, 8.806, 3.906], [10.705, 1.057, 4.396], [8.752, 8.336, 5.018], [6.194, 1.891, 8.185], [6.579, 9.457, 6.542], [3.679, 8.452, 4.803], [5.392, 6.238, 3.137], [1.065, 7.69, 0.368], [1.368, 9.774, 4.341], [2.943, 7.049, 9.232], [8.363, 8.199, 1.468], [8.716, 3.463, 1.615], [8.467, 8.756, 8.171], [2.777, 5.577, 0.535], [5.997, 2.517, 5.514], [0.24, 8.556, 8.511], [1.41, 7.385, 5.581], [1.838, 1.124, 0.024], [9.964, 2.556, 6.393], [2.738, 5.232, 6.272], [8.685, 0.213, 5.835], [10.517, 0.192, 1.186], [4.448, 0.636, 6.663], [2.729, 9.828, 9.995], [0.23, 2.724, 1.159], [2.793, 4.513, 8.973], [0.017, 5.231, 1.471], [2.887, 7.743, 2.315], [5.017, 5.575, 9.764], [6.617, 0.45, 4.059], [1.953, 5.612, 3.648], [6.411, 2.763, 2.771], [5.513, 8.14, 1.484], [6.581, 4.872, 1.187], [9.94, 4.725, 7.787], [4.068, 3.165, 7.163], [7.555, 5.224, 8.846], [7.069, 6.956, 10.681], [4.374, 0.937, 10.19], [0.071, 7.478, 2.883], [9.632, 6.724, 9.456], [6.365, 10.154, 9.069], [2.454, 9.665, 6.729], [8.166, 6.352, 3.031], [1.316, 3.32, 7.296], [9.675, 4.235, 10.298], [6.155, 7.521, 8.325], [2.171, 1.041, 5.471], [9.648, 9.254, 10.433], [0.242, 4.919, 5.521], [8.892, 9.92, 3.052], [8.395, 2.372, 4.366], [1.652, 0.962, 2.692]], "Si": [[1.267, 0.483, 4.212], [1.595, 5.791, 5.229], [9.439, 1.526, 5.268], [6.42, 6.296, 9.376], [2.757, 4.057, 7.418], [6.815, 2.052, 4.171], [7.098, 3.36, 1.415], [3.409, 5.634, 9.956], [9.649, 8.3, 9.136], [10.113, 3.934, 0.926], [6.853, 8.971, 8.061], [10.811, 3.876, 6.74], [5.219, 2.068, 6.863], [2.2, 8.787, 5.355], [2.855, 0.336, 6.791], [9.174, 5.206, 9.104], [2.829, 0.533, 9.844], [0.835, 1.252, 1.294]], "Ta": [[4.607, 7.891, 3.187], [9.241, 7.906, 3.242], [6.212, 0.992, 9.882], [6.81, 6.692, 1.654], [1.688, 8.321, 9.713], [7.459, 9.843, 4.93], [1.532, 6.39, 1.903], [8.909, 10.093, 1.052]]}}, "structure_relaxed_by_dft": {"cubic_cell_side_angstrom": 10.919, "positions_angstrom": {"O": [[7.472, 0.137, 0.391], [2.452, 0.828, 8.292], [6.658, 2.517, 0.092], [6.28, 8.782, 3.884], [10.692, 1.078, 4.343], [8.807, 8.329, 5.028], [6.141, 1.903, 8.202], [6.59, 9.459, 6.541], [3.665, 8.467, 4.744], [5.456, 6.262, 3.197], [1.071, 7.726, 0.334], [1.347, 9.779, 4.339], [2.866, 6.993, 9.175], [8.302, 8.221, 1.543], [8.711, 3.462, 1.641], [8.492, 8.727, 8.121], [2.737, 5.578, 0.505], [6.01, 2.508, 5.516], [0.23, 8.609, 8.574], [1.401, 7.4, 5.581], [1.832, 1.1, 0.014], [9.984, 2.553, 6.38], [2.731, 5.256, 6.28], [8.708, 0.212, 5.805], [10.478, 0.213, 1.159], [4.442, 0.625, 6.638], [2.791, 9.811, 10.012], [0.22, 2.72, 1.12], [2.869, 4.464, 8.967], [0.022, 5.217, 1.47], [2.934, 7.664, 2.287], [5.014, 5.646, 9.8], [6.626, 0.433, 4.09], [1.913, 5.615, 3.656], [6.404, 2.723, 2.766], [5.519, 8.114, 1.462], [6.538, 4.866, 1.229], [9.909, 4.697, 7.803], [4.036, 3.14, 7.1], [7.531, 5.258, 8.821], [7.151, 6.922, 10.698], [4.376, 0.937, 10.201], [0.103, 7.516, 2.837], [9.658, 6.713, 9.446], [6.461, 10.217, 9.053], [2.454, 9.651, 6.718], [8.224, 6.319, 3.012], [1.308, 3.352, 7.314], [9.608, 4.24, 10.318], [6.146, 7.588, 8.394], [2.141, 1.028, 5.475], [9.508, 9.232, 10.448], [0.23, 4.946, 5.555], [8.89, 9.909, 3.067], [8.393, 2.381, 4.366], [1.645, 0.944, 2.671]], "Si": [[1.246, 0.48, 4.199], [1.585, 5.805, 5.242], [9.445, 1.534, 5.255], [6.428, 6.329, 9.397], [2.758, 4.067, 7.401], [6.826, 2.029, 4.173], [7.097, 3.372, 1.44], [3.4, 5.622, 9.948], [9.635, 8.291, 9.145], [10.099, 3.947, 0.93], [6.891, 8.996, 8.056], [10.801, 3.883, 6.748], [5.201, 2.057, 6.837], [2.206, 8.788, 5.324], [2.853, 0.317, 6.773], [9.146, 5.21, 9.113], [2.832, 0.504, 9.84], [0.815, 1.244, 1.284]], "Ta": [[4.669, 7.89, 3.17], [9.258, 7.875, 3.269], [6.208, 1.022, 9.892], [6.846, 6.7, 1.659], [1.712, 8.327, 9.698], [7.496, 9.827, 4.923], [1.541, 6.416, 1.921], [8.871, 10.102, 1.084]]}}, "run_times": ["a learned potential's quench at 7 K/ps in LAMMPS, 4 melts to a run, 4 runs (396 to 403 atoms): 2,862 to 4,433 s each on 4 vCPUs (AMD EPYC, Intel Xeon).", "a learned potential's quench of 6 small cells in LAMMPS (82 atoms): 185 s on 4 vCPUs (Intel Xeon).", "r²SCAN relaxation, 6 runs (78 to 82 atoms): 28 to 66 s each on 16 vCPUs (AMD EPYC, Intel Xeon).", "r²SCAN single point, 6 runs (78 to 82 atoms): 5 to 11 s each on 16 vCPUs (AMD EPYC, Intel Xeon).", "HSE06 single point, 6 runs (78 to 82 atoms): 15 to 26 s each on 16 vCPUs (AMD EPYC, Intel Xeon)."]}